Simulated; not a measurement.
{"formula": "ZnB9N", "space_group": "R-3m", "property": "Bader charges", "method": {"name": "r²SCAN, with Bader's analysis of the density", "program": "our DFT code", "known_error": "In our tests on over 100 crystals, our DFT code's and VASP's mean charges of an element differed by 0.01 e in the median, and by about 0.3 e at most, in perchlorates, where our DFT code's match a calculation with all the electrons."}, "notes": ["Sites are numbered by element in the order of the structure's list, and are given only where an element's atoms differ by 0.05 e or more.", "A Bader charge is not an oxidation state: in a salt it's usually smaller, and in an alloy it also counts how the atoms share the space.", "Our own script averages the atoms' charges, and gives any maximum of the density on a bond between two like atoms of a non-metal or metalloid to those atoms."], "values": {"mean_charges_e": {"Zn": 1.08, "B": 0.11, "N": -2.11}, "charges_of_unlike_sites_e": {"B1": -0.27, "B2": -0.02, "B3": 0.63}, "mean_basin_volumes_Å3": {"Zn": 10.8, "B": 7.0, "N": 12.0}}, "structure": {"cell": {"a": 5.459, "c": 19.951}, "sites": [["Zn", "6c", 0, 0, 0.1938], ["B", "18h", 0.1077, 0.8923, 0.536], ["B", "18h", 0.1085, 0.8915, 0.067], ["B", "18h", 0.1564, 0.8436, 0.6834], ["N", "6c", 0, 0, 0.2972]], "relaxed_in": "r²SCAN", "starting_structure": "a guess, made by putting other elements into another crystal's structure, and relaxing or resizing it with learned potentials"}, "ground_state": {"method": "r²SCAN", "program": "our DFT code", "energy_above_hull_meV_per_atom": 1, "magnetic_order": "none"}, "notes_on_the_results": {"notes": ["The remaining notes are on the crystal's structure and ground state.", "At its size, the gap in r²SCAN is typically 20 to 40% too narrow, by our tests, and can be under half the real one."]}, "run_times": {"this_property": ["Our DFT code, r²SCAN single point with Bader charges (22 atoms, 245 k-points): 39 s on 4 vCPUs (AMD EPYC)."]}}